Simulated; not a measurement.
{"property": "segregation of a dopant, solute or vacancy to a planar fault", "host": "CdSe", "host_structure": "wurtzite", "fault": "I2 stacking fault on (0 0 0 1)", "guest": "interstitial Cu, at a charge of +1", "series": ["Interstitials at the I2 stacking fault on (0 0 0 1) in wurtzite CdSe"], "definition": "A segregation energy is that of the cell with the guest at a site, less that with it at the reference, 11.0 Å from the fault's middle. A negative one means that the fault binds the guest. The cell has a uniform background of opposite charge, and no free carriers. The record is for this charge alone, which needn't be the stable one. The fault is polar: in r²SCAN an electron's potential energy steps by −0.051 eV across it, as the height rises towards the cation face. So a positive guest lies 0.051 eV higher anywhere above the fault, until free carriers screen the step. Its energies are shifted to count from the crystal on the other side, with the repeated cell's own field taken out. Every method takes r²SCAN's step, so they agree more than they otherwise would. ", "method": "r²SCAN in VASP 6.6.1, with plane waves and PAW, in a fixed periodic cell of 192 sites, in which the faults lie 28 Å apart and the guest 15.1 Å from its images. The learned potential PET-MAD, which knows no charge, relaxed 22 starts, in the empty spheres and bonds near the fault and far from it. r²SCAN relaxed every atom from 22 starts, among them the potential's lowest forms, shaken and without symmetry. It took the PAW files Se, Cd and Cu, and our own optimiser moved the atoms. Any Bader charges are critic2's, on VASP's grid, and any moments are within the PAW spheres. The plane waves had a cutoff of 370 eV, with Gaussian smearing of 0.01 eV, and energies are taken to zero width. The k-mesh was 2×2×1, shifted off Γ. Each final structure was run with and without spin, unless it had closed shells and a gap of over 0.4 eV, and the lower state kept. HSE06 and PBEsol repeated the main sites as single points on r²SCAN's structures, at 370 and 370 eV. The structures were scaled by 0.992 for PBEsol, which brings the pure host to that functional's own volume. HSE06 began from r²SCAN's spin, at the one k-point (¼, ¼, ¼) and with a coarser grid for the orbitals, and its energies add r²SCAN's change from those to its own mesh and grid. There is no spin–orbit coupling, and no vibration or temperature. Neighbours are listed out to 3.24 Å, or to 1.22 times the nearest one's distance if that is more. The clean fault's and the perfect crystal's values are from smaller cells, with their own meshes and cutoffs. VASP's warning BRMIX is harmless where it comes from starting a charged cell with neutral atoms' densities.", "known_errors": "No segregation energy has been checked against a measurement. Wider or longer cells moved ten guests' energies by 0.003 eV (3%) on average, and at most by 0.019. A search with about three times the starts, and harder shakes, changed one of 32 cases drawn at random by over 0.01 eV: an interstitial H, by 0.08. None of those guests had a lone pair. Any checks and tests that are quoted were made in another program, our DFT code, on like cells. On 33 cases in semiconductors, the two programs' segregation energies differed on average by 0.005 eV (2%) in r²SCAN and 0.004 (2%) in HSE06, and at most by 0.04 of 1.5 eV.", "segregation_energy_on_the_lowest_site_found_in_the_fault's_own_layers_eV": {"r2SCAN": 0.001, "HSE06": -0.015, "PBEsol": 0.0}, "agreement": "A method is within 0.01 of zero, so the sign is unsure. They span 0.016, or 300% of their mean size.", "sites": [{"height_ang": -0.51, "segregation_energy_eV": {"r2SCAN": 0.022}, "r2SCAN": {"neighbours_ang": "3 Se at 2.454, 3 Cd at 2.851", "bader_charge_e": 0.3, "gap_on_a_mesh_that_misses_the_band_edges_eV": 1.61}}, {"height_ang": 1.07, "segregation_energy_eV": {"r2SCAN": 0.531}, "r2SCAN": {"neighbours_ang": "1 Se at 2.515, 1 Cd at 2.523, 2 Se at 2.537, 1 Cd at 3.076, 2 Cd at 3.082", "bader_charge_e": 0.4, "gap_on_a_mesh_that_misses_the_band_edges_eV": 1.59}}, {"height_ang": -1.31, "segregation_energy_eV": {"r2SCAN": 0.037}, "r2SCAN": {"neighbours_ang": "1 Se at 2.548, 1 Se at 2.553, 1 Se at 2.581, 1 Se at 2.635, 1 Cd at 3.105, 1 Cd at 3.161, 1 Cd at 3.169, 1 Cd at 3.208, 1 Cd at 3.215", "bader_charge_e": 0.4, "gap_on_a_mesh_that_misses_the_band_edges_eV": 1.64}}, {"height_ang": -1.62, "segregation_energy_eV": {"r2SCAN": 0.001, "HSE06": -0.015, "PBEsol": 0.0}, "r2SCAN": {"neighbours_ang": "1 Se at 2.446, 2 Se at 2.456, 2 Cd at 2.851, 1 Cd at 2.855", "bader_charge_e": 0.3, "gap_on_a_mesh_that_misses_the_band_edges_eV": 1.65}}, {"height_ang": 1.93, "segregation_energy_eV": {"r2SCAN": 0.022}, "r2SCAN": {"neighbours_ang": "1 Se at 2.446, 1 Se at 2.453, 1 Se at 2.459, 1 Cd at 2.838, 1 Cd at 2.854, 1 Cd at 2.859", "bader_charge_e": 0.3, "gap_on_a_mesh_that_misses_the_band_edges_eV": 1.63}}, {"height_ang": 2.22, "segregation_energy_eV": {"r2SCAN": 0.057}, "r2SCAN": {"neighbours_ang": "2 Se at 2.557, 1 Se at 2.576, 1 Se at 2.628, 1 Cd at 3.127, 2 Cd at 3.159, 2 Cd at 3.213", "bader_charge_e": 0.4, "gap_on_a_mesh_that_misses_the_band_edges_eV": 1.63}}, {"height_ang": -2.48, "segregation_energy_eV": {"r2SCAN": 0.503}, "r2SCAN": {"neighbours_ang": "1 Se at 2.504, 1 Cd at 2.522, 2 Se at 2.537, 1 Cd at 3.077, 2 Cd at 3.084", "bader_charge_e": 0.4, "gap_on_a_mesh_that_misses_the_band_edges_eV": 1.61}}, {"height_ang": 3.02, "segregation_energy_eV": {"r2SCAN": 0.044}, "r2SCAN": {"neighbours_ang": "3 Se at 2.455, 3 Cd at 2.854", "bader_charge_e": 0.3, "gap_on_a_mesh_that_misses_the_band_edges_eV": 1.61}}, {"height_ang": -3.94, "segregation_energy_eV": {"r2SCAN": 0.005}, "r2SCAN": {"neighbours_ang": "2 Se at 2.444, 1 Se at 2.448, 1 Cd at 2.829, 2 Cd at 2.836", "bader_charge_e": 0.3, "gap_on_a_mesh_that_misses_the_band_edges_eV": 1.63}}, {"height_ang": -5.28, "segregation_energy_eV": {"r2SCAN": 0.025}, "r2SCAN": {"neighbours_ang": "1 Se at 2.408, 1 Se at 2.460, 1 Se at 2.465, 1 Cd at 2.693, 1 Cd at 2.782, 1 Cd at 2.790", "bader_charge_e": 0.3, "gap_on_a_mesh_that_misses_the_band_edges_eV": 1.68}}, {"height_ang": 5.38, "segregation_energy_eV": {"r2SCAN": 0.073}, "r2SCAN": {"neighbours_ang": "1 Se at 2.419, 1 Se at 2.452, 1 Se at 2.459, 1 Cd at 2.677, 1 Cd at 2.794, 1 Cd at 2.804", "bader_charge_e": 0.3, "gap_on_a_mesh_that_misses_the_band_edges_eV": 1.63}}, {"height_ang": 6.69, "segregation_energy_eV": {"r2SCAN": 0.052}, "r2SCAN": {"neighbours_ang": "1 Se at 2.439, 2 Se at 2.446, 2 Cd at 2.831, 1 Cd at 2.841", "bader_charge_e": 0.3, "gap_on_a_mesh_that_misses_the_band_edges_eV": 1.61}}, {"height_ang": -11.04, "role": "the reference", "stands_at_eV": 0.0, "r2SCAN": {"neighbours_ang": "3 Se at 2.445, 3 Cd at 2.836", "bader_charge_e": 0.3, "gap_on_a_mesh_that_misses_the_band_edges_eV": 1.67}}, {"height_ang": -12.37, "segregation_energy_eV": {"r2SCAN": 0.021}, "r2SCAN": {"neighbours_ang": "1 Se at 2.402, 2 Se at 2.466, 1 Cd at 2.685, 2 Cd at 2.792", "bader_charge_e": 0.3, "gap_on_a_mesh_that_misses_the_band_edges_eV": 1.7}}], "clean_fault_r2SCAN": {"energy_mJ_per_m2": 1.7, "expansion_along_the_normal_ang": 0.0, "volume_for_each_site_ang3": 29.0}, "perfect_crystal_r2SCAN": {"space_group": "P6_3mc (186)", "unstrained_cell_to_which_the_indices_refer": {"a_ang": 4.347, "b_ang": 4.347, "c_ang": 7.089, "alpha": 90.0, "beta": 90.0, "gamma": 120.0}, "bulk_modulus_at_fixed_shape_and_sites_GPa": 52, "unstrained_gap_on_its_own_denser_mesh_eV": 1.08}, "structures_r2SCAN": {"about": "The atoms are those nearest the guest, in Å from it, with z along the fault's normal.", "cell_ang": [[13.04, -7.529, 0.0], [0.0, 15.057, 0.0], [-2.173, -1.255, 28.355]], "at_a_height_of_-1.62_ang": ["Cu 0.000 0.000 0.000", "Se 0.670 0.388 -2.320", "Se -1.446 1.619 1.149", "Se 0.678 -2.061 1.150", "Cd 0.683 -2.259 -1.598", "Cd -1.615 1.722 -1.599", "Cd -1.606 -0.927 2.171", "Se 2.849 1.645 1.170", "Cd 2.892 1.671 -1.496", "Cd 2.904 -0.854 2.090", "Cd 0.712 2.943 2.090", "Se -1.539 -3.404 -2.392", "Se -3.718 0.370 -2.392", "Se -3.712 -2.142 1.175", "Cd -3.688 -2.128 -1.487"], "at_the_reference": ["Cu 0.000 0.000 0.000", "Se 2.115 1.223 -0.055", "Se 0.000 -2.444 -0.053", "Se -2.118 1.223 -0.055", "Cd -2.318 -1.336 0.939", "Cd -0.003 2.676 0.940", "Cd 2.318 -1.337 0.940", "Cd 0.001 -2.511 -2.758", "Cd -2.173 1.252 -2.762", "Cd 2.175 1.252 -2.761", "Se 2.185 -1.261 3.562", "Se -0.003 2.527 3.562", "Se -2.191 -1.261 3.562", "Se 0.001 2.516 -3.596", "Se -2.180 -1.262 -3.595", "Se 2.181 -1.261 -3.596"]}, "run_times": ["r²SCAN relaxation of the perfect crystal, in VASP (4 atoms): 225 s on 16 vCPUs (AMD EPYC).", "r²SCAN relaxation of a fault, with single points of it and of the perfect crystal, in VASP, 2 runs (16 to 28 atoms): 248 to 739 s each on 32 vCPUs (AMD EPYC).", "a search of a guest's sites and forms on the learned potential PET-MAD (192 atoms): 143 s on 16 vCPUs (AMD EPYC).", "r²SCAN runs of the wide cell without a guest, in VASP, 2 runs (192 atoms): 1,771 to 6,526 s each on 32 vCPUs (AMD EPYC).", "r²SCAN relaxation and single point of a guest at one site, in VASP, 22 runs (193 atoms): 6,824 to 13,750 s each on 32 vCPUs (AMD EPYC, Intel Xeon).", "HSE06 single points on r²SCAN's structures, in VASP, 2 runs (193 atoms): 8,457 to 10,860 s each on 32 vCPUs (AMD EPYC).", "PBEsol search for the perfect crystal's volume, in VASP (4 atoms): 29 s on 16 vCPUs (Intel Xeon).", "PBEsol single points on r²SCAN's structures, in VASP, 2 runs (193 atoms): 1,311 to 1,408 s each on 32 vCPUs (AMD EPYC, Intel Xeon)."]}